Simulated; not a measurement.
{"film": "amorphous InGaZnO₄", "defect": "one Cl in place of an O", "series": "Cl atoms in place of O in amorphous InGaZnO₄, from site to site", "method": "Plane-wave PAW DFT in our DFT code, at the one k-point (¼, ¼, ¼) and at the film's own fixed lattice. r²SCAN found the structures, with the middle of a smooth cutoff at 330 eV in the searches and then at 540 eV. HSE06, DD-PBE0 and HISS are single points at those structures, at 510 eV. DD-PBE0 has 1/ε∞ = 0.276 of exact exchange, by the film's calculated ε∞, and HISS is a double range-separated hybrid. An even number of electrons was relaxed without spin, and then tested for a lower magnetic state in r²SCAN, but not in the hybrids. \"HSE06, relaxed\" is no single point, but has each structure converged again in HSE06. At each charge DFT relaxed starting structures about the site. Where a first round of those gave a form of the wanted sort, with an even number of electrons, a learned potential proposed more. The lowest form of that sort was taken, which needn't be the lowest in the cell. Where hops were searched, it then settled, step by step, into any lower minimum that it reaches with its charge kept, either over less than 0.2 eV or, if that minimum is no hop away, by a way no higher than its lowest hop. The film wasn't annealed about it. At +1 it's the ion Cl⁻ at the chosen O's site, or within 2.5 Å of it. At −1, r²SCAN searched for a form that traps two further electrons on metals, of which one lies within 4.2 Å of that site or of the ion. Where there is none, or the level (+1/−1) lies over the conduction edge, it's a shallow donor as far as this search shows, and any such trap is at most metastable. Its starts had the ion at or beside its site, so that form and level are for an ion that has had no time to diffuse away. Parting into a neutral vacancy and a distant ion is often lower, and is estimated apart, where both were calculated. That adds the vacancy's formation energy to that of the added ion that is its cell's lowest in r²SCAN, with no interaction or barrier. Charge 0 wasn't searched, since all three traps of one electron that we tested gave it to the band in a larger cell. A hop moves the defect by over 1.5 Å, or changes which anions are bonded to each other. It keeps its charge all the way, and in r²SCAN has a barrier back of at least 0.15 eV. Ways on which the charge leaves for a band weren't aimed at, and don't count. A move of under 2.5 Å counts only if the ion both loses a metal and gains one. Changing places with an O was hardly searched. A hop may only cross the void that it's in, and leaving that can take several times as much, so the lowest doesn't show how mobile it is. Its hops were aimed at places between the film's atoms. Most leave its own site vacant, though an O may move in. Those by way of a second vacancy, which may be far lower, weren't searched. A hop's barrier is r²SCAN's highest saddle over the start, with no zero-point energy or correction for images. Where it has several, those within 0.1 eV of that one were tested too, and some lower ones, as where its prefactor is large. Its rate adds the waiting time over any of them that lengthens the wait by a quarter or more in some method. An untested one may still be the slowest. A rate is along that one way, and counts no time in any minimum but the start. A hop's end may fall further. A single hop may be undone, so these aren't the activation energies of diffusion. Climbing-image nudged elastic bands (NEBs) ran towards the likeliest neighbouring minima. A saddle was sought at each hump, and any that converged was relaxed down both sides, until saddles, or NEBs with no hump, joined the two ends, or a few rounds had run. The lowest hops found are given, with each sort of end in turn. Rates are from harmonic transition-state theory with quantum modes and no thermal expansion, times Skodje and Truhlar's tunnelling factor for a parabolic barrier. A prefactor is one saddle's rate divided by exp(−barrier/kT), so it includes the zero-point energy, which the barrier leaves out. Every method's rate has r²SCAN's prefactor, in which any other mode within 15 cm⁻¹ of zero counts as 15. The modes are the whole cell's, at the lower cutoff. Structures and charges are r²SCAN's. A way that was still unjoined after a few rounds of NEBs was dropped, unless those put it under every joined hop, in which case more were run. In, Ga and Zn count as bonded to O, F or N within 2.65, 2.35 and 2.5 Å, and to Cl within 0.35 more. Two anions are bonded within 2.1 Å, or 2.3 with Cl. A metal's count of O leaves out an added O₂. Its bond to O is broken or made if it passes that length by 0.15 Å on both sides.", "film's_making": "The film is modelled by 8 cubic, periodic and stoichiometric cells of 168 atoms, with no surface and no hydrogen of their own. A learned potential cooled each from a melt, at 10 K/ps from 1,900 to 700 K, at no pressure. r²SCAN relaxed the cells to zero pressure, though a cube keeps a shear stress of about 1 GPa, and aged them: it put a vacancy (neutral, and +2) or a proton at each O, or a hydride beside each metal atom, relaxed, undid that and relaxed again, and kept any form that was over 0.04 eV lower with no O–O or metal–metal bond. A wider search can still find lower ones. A sputtered or ALD film isn't made so, and its structure may differ.", "known_errors": "At 14 sites of seven such defects in two compositions, r²SCAN's search was repeated with about twice the starts and paths. Two, of F and Cl in an O's place, found lower starts and hadn't ended. Of the others' 14 lowest barriers, eight stayed within 0.05 eV, and six fell, by 3 to 23%, so a lower hop is often missed. Converged again in cells four times as large, in r²SCAN at the lower cutoff, 13 barriers moved by 0.06 eV (root mean square; 4% of their mean), and one of them by about 20%. Another, which moves 26 atoms, didn't converge there. At the same structures, 94 r²SCAN barriers, none of them O₂'s, differed in VASP by 0.05 eV (root mean square; 4% of their mean), and the oxide ion's by 9%. Against the RPA at the same structures, 131 barriers of F, Cl, N₂ and the oxide ion differed by 8% in r²SCAN, 4% in HSE06, 5% in DD-PBE0 and 14% in HISS (root mean squares, over their mean of 1.3 eV). These defects' prefactors weren't tested, and nor was the harmonic approximation.", "lab_check": "We know of no measured barrier or rate that is surely this defect's, so these values are unchecked.", "cell": {"atoms": "In24 Ga24 Zn24 O96", "side_Å": 12.93, "film's_density_g/cm³": 5.84}, "site": "cell 2, site 148 (In2GaZn), an O that was chosen at random, apart from its cell's others", "charges": [{"charge": "+1", "start": {"it_is": "a chloride ion", "its_anions": [{"atom": "Cl", "its_metals_(and_how_many_O_each_has)": "Zn at 2.39 Å (4 O), In at 2.53 Å (5 O)", "Bader_charge_e": -0.67}]}, "search": "18 relaxations at neighbouring places, 12 NEBs and 3 saddles, some of which may be the same", "hops": [{"hop": "Cl moves to another place", "its_move_Å": 5.26, "its_metals": {"kept": "none", "lost": "InZn", "gained": "InZn3"}, "from_its_site_at_the_start_and_the_end_Å": [1.1, 5.6], "an_O_ends_within_1_Å_of_where_it_was": false, "saddles_on_the_way": 1, "film's_change": {"furthest_move": "Cl by 5.26 Å", "move_over_0.5_Å": "1 Cl and 3 O", "bonds_broken": "1 Zn–O", "bonds_made": "1 Ga–O"}, "saddle": {"its_unstable_mode_moves_most": "Cl", "its_anions": [{"atom": "Cl", "its_metals_(and_how_many_O_each_has)": "Ga at 2.32 Å (4 O), In at 2.45 Å (5 O), Zn at 2.47 Å (4 O)", "Bader_charge_e": -0.64}], "atoms_within_3.5_Å_of_the_moving_Cl_xyz": "Cl 0.00 0.00 0.00; Ga 0.44 -1.16 1.95; In 0.80 0.12 -2.31; Zn -2.12 0.59 1.12; O -0.69 0.33 2.52; O -1.16 0.86 -2.41; O 2.59 -0.15 -1.27; O 1.77 -2.29 1.01; O -2.20 2.27 0.12; O 0.92 -2.07 -2.33; O -2.92 -1.33 0.58; Zn -0.35 2.30 2.55", "imaginary_wavenumber_cm⁻¹": 89}, "end": {"it_is": "a chloride ion", "its_anions": [{"atom": "Cl", "its_metals_(and_how_many_O_each_has)": "Zn at 2.35 Å (4 O), In at 2.51 Å (5 O), Zn at 2.70 Å (4 O), Zn at 2.81 Å (4 O)", "Bader_charge_e": -0.64}]}, "end_over_the_start_eV": {"r²SCAN": 2.32, "HSE06": 2.44, "DD-PBE0": 2.47, "HISS": 2.66, "HSE06, relaxed": 2.4}, "barrier_eV": {"r²SCAN": 3.14, "HSE06": 3.16, "DD-PBE0": 3.18, "HISS": 3.27, "HSE06, relaxed": 3.17}, "barrier's_range_across_methods": {"eV": 0.13, "percent_of_their_mean": 4}, "zero-point_change_eV": 0.01, "rates": {"100 °C": {"prefactor_THz": 3.6, "log10_of_the_rate_per_second": {"r²SCAN": -29.9, "HSE06": -30.2, "DD-PBE0": -30.4, "HISS": -31.6, "HSE06, relaxed": -30.2}, "range_in_decades": 1.8}, "250 °C": {"prefactor_THz": 3.9, "log10_of_the_rate_per_second": {"r²SCAN": -17.7, "HSE06": -17.9, "DD-PBE0": -18.0, "HISS": -18.9, "HSE06, relaxed": -17.9}, "range_in_decades": 1.3}, "400 °C": {"prefactor_THz": 4.1, "log10_of_the_rate_per_second": {"r²SCAN": -10.9, "HSE06": -11.1, "DD-PBE0": -11.2, "HISS": -11.9, "HSE06, relaxed": -11.1}, "range_in_decades": 1.0}}}], "barriers_of_the_other_hops_that_were_found,_in_r²SCAN_at_the_lower_cutoff_eV": [3.52]}], "note_on_the_runs": "A run of rough relaxations has up to four, with the time of all and the steps of the longest.", "run_times": ["rough r²SCAN relaxations of a search, in our DFT code, 5 runs (168 atoms): 570 to 1,150 s each on 4 vCPUs (AMD EPYC, Intel Xeon).", "rough r²SCAN bands, with their saddles and descents, in our DFT code, 12 runs (168 atoms): 317 to 2,402 s each on 4 vCPUs (AMD EPYC, Intel Xeon).", "r²SCAN saddle search and single point, in our DFT code (168 atoms): 243 s on 8 vCPUs (AMD EPYC).", "single points in HSE06, DD-PBE0, HISS, with the search for lower states, in our DFT code, 2 runs (168 atoms): 41 to 48 s each on one H100.", "HSE06 saddle search and single point, in our DFT code (168 atoms): 31 s on one H100.", "r²SCAN relaxation and single point, in our DFT code (168 atoms): 423 s on 8 vCPUs (Intel Xeon).", "HSE06 relaxation and single point, in our DFT code (168 atoms): 27 s on one H100.", "the whole cell's rough r²SCAN force constants, by finite differences, in our DFT code, 2 runs (168 atoms): 198 to 225 s each on one H100."]}